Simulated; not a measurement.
{"material": "P2₁/c La₂SiO₅(010) on F-43m ZnTe(110)", "family": "junctions of semiconductors and insulators", "design": {"substrate": "ZnTe", "film": "La2SiO5", "fit": 1}, "method": "One abrupt interface between two stoichiometric slabs in vacuum, at 0 K, with the film strained to the substrate. Indices are on the axes of each space group's standard setting. Each crystal was relaxed beforehand in r²SCAN+rVV10 in VASP. The learned potential PET-MAD ranked its faces and endings, and with D3 chose the arrangement, and but for magnetic metals and some other magnets set the film's thinning and inner displacements and each slab's far face, which DFT holds as they are. r²SCAN+rVV10 in our DFT code (PAW, 480 eV, dipole correction) relaxed up to 6 Å on each side of the interface, and the same atoms of each slab alone, for up to three pairs of endings. The values are those of the pair with the highest work of separation less the cost of its two cuts, which is the potential's less what the bare slabs gain in DFT. Band edges are those of the unstrained bulk crystals in HSE06, plus any spin–orbit shift from r²SCAN in VASP, lined up by the atoms' potentials in each slab's middle, and followed to the interface along any field there.", "check_against_measurements": {"summary": "The valence offsets were compared with published measurements on 103 pairs, whatever face was measured, and the conduction offsets on 40, many of them derived from measured gaps. They were 0.91 and 0.93 eV off (root mean square). Half of the valence offsets were within 0.38 eV, but 19 missed by over 1 eV, and the worst by 3.9 eV. Sorted afterwards, those with a face that is said to be made neutral by a partly filled plane, or with a warning of a field, did no better than predicting no change, and those with a gap of over 6 eV were about 1.2 eV off. The work and the dipole are unchecked. About a fifth of the library was added after this comparison: most of its magnets, ordered alloys and semimetals, every crystal of over 24 atoms, and those with Pr, Nd or a noble gas.", "properties": {"valence offset": {"bar": "missed, with a mean error in a change of 0.92 eV, against a bar of 0.35 and 1.76 for predicting no change", "least_change_taken_as_resolved": "0.95 eV"}, "conduction offset": {"bar": "missed, with a mean error in a change of 0.70 eV, against a bar of 0.35 and 1.42 for predicting no change", "least_change_taken_as_resolved": "0.95 eV"}}}, "known_limit": "Our DFT code often warns that a k-mesh, which is shifted off Γ, lacks the crystal's symmetry. For 107 bulk crystals with that warning, the HSE06 gaps were within 0.1 eV of VASP's. Its effect on the slabs is untested.", "warnings": ["Only those faces of La₂SiO₅ that have small cells were tried, so it may have one of lower energy.", "Nothing tests how far the two crystals would react in time, or whether this interface could be grown. Other faces, endings or oxygen contents can give very different values."], "substrate": {"formula": "ZnTe", "space_group": "F-43m", "lattice_lengths_A": [6.085, 6.085, 6.085], "face": "(110)", "cells_in_the_ending": 1, "outer_planes_before_relaxing": "ZnTe, ZnTe at 2.2 Å", "on_the_relaxed_bare_face": "each element's outermost atom lies at a depth of 0.0 Å for Te and 0.7 Å for Zn", "hse06_gap_eV": 2.03, "r2scan_rvv10_gap_without_spin_orbit_coupling_eV": 1.83, "spin_orbit_coupling_included": true, "bare_ionisation_energy_eV": 5.37, "bare_electron_affinity_eV": 3.34}, "film": {"formula": "La2SiO5", "space_group": "P2_1/c", "lattice_lengths_A": [9.279, 7.502, 7.012], "face": "(010)", "cells_in_the_ending": 1, "outer_planes_before_relaxing": "O, La₂O₂ at 0.8 Å, SiO at 1.3 Å, O at 1.6 Å", "on_the_relaxed_bare_face": "each element's outermost atom lies at a depth of 0.0 Å for O, 0.7 Å for La and 1.1 Å for Si", "note": "The lattice lengths are the unstrained crystal's, and the bare levels the strained film's.", "hse06_gap_eV": 6.24, "r2scan_rvv10_gap_without_spin_orbit_coupling_eV": 5.07, "spin_orbit_coupling_included": true, "bare_ionisation_energy_eV": 7.16, "bare_electron_affinity_eV": 0.92}, "fit": "3 cells of La₂SiO₅(010) on 7 of ZnTe(110), with [10-1] along [1-1-4], in 183.3 Å² and 366 atoms; the film is strained by +3.9% and −4.7% in the plane and +0.5% along its normal", "values": {"valence_offset_eV": -2.11, "conduction_offset_eV": 2.1, "work_of_separation_J_per_m2": 0.64, "shortest_distance_across_A": 1.89, "interface_dipole_eV": -0.31, "alignment": "straddling (type I), with the lower conduction edge in ZnTe and the higher valence edge in ZnTe"}, "standard_errors": {}, "definitions": {"valence_offset_eV": "The film's valence edge less the substrate's.", "conduction_offset_eV": "The film's conduction edge less the substrate's.", "work_of_separation_J_per_m2": "The energy to part the interface into two relaxed slabs, with the film still strained.", "shortest_distance_across_A": "The shortest distance between an atom of the substrate and one of the film.", "interface_dipole_eV": "How far joining raises the film's levels against the substrate's, from where a common vacuum level puts them."}, "search": ["the learned potential PET-MAD, with D3's dispersion, relaxed 32 placings, and has a work of separation of 0.70 J/m² for this one", "ZnTe ends, before relaxing and in one cell of its face, in ZnTe, ZnTe at 2.2 Å", "La₂SiO₅ ends, before relaxing and in one cell of its face, in O, La₂O₂ at 0.8 Å, SiO at 1.3 Å, O at 1.6 Å"], "other_endings": [], "bonding": "shortest distance across 1.89 Å (O–Zn, the film's atom first); contacts within 1.17 times their covalent radii and 0.7 Å of both atoms' shortest: O–Zn 1.6 per nm² at 1.89–1.92 Å, La–Te 3.3 per nm² at 3.21–3.75 Å, La–Zn 1.1 per nm² at 3.48–3.62 Å", "structure": {"cell_A": [[4.303, 12.171, 0.0], [-12.909, 6.085, 0.0], [0.0, 0.0, 51.2]], "symbols": "Zn Te Zn Te Zn Te Zn Te Zn Te Zn Te Zn Te Zn Te Zn Te Zn Te Zn Te Zn Te Zn Te Zn Te Zn Te Zn Te Zn Te Zn Te Zn Te Zn Te Zn Te Zn Te Zn Te Zn Te Zn Te Zn Te Zn Te Zn Te Zn Te Zn Te Zn Te Zn Te Zn Te Zn Te Zn Te Zn Te Zn Te Zn Te Zn Te Zn Te Zn Te Zn Te Zn Te Zn Te Zn Te Zn Te Zn Te Zn Te Zn Te Zn Te Zn Te Zn Te Zn Te Zn Te Zn Te Zn Te Zn Te Zn Te Zn Te Zn Te Zn Te Zn Te Zn Te O La O O La Si O O O O Si La O O La O O La O O La Si O O O O Si La O O La O O La O O La Si O O O O Si La O O La O O La O O La Si O O O O Si La O O La O O La O O La Si O O O O Si La O O La O O La O O La Si O O O O Si La O O La O O La O O La Si O O O O Si La O O La O O La O O La Si O O O O Si La O O La O O La O O La Si O O O O Si La O O La O O La O O La Si O O O O Si La O O La O O La O O La Si O O O O Si La O O La O O La O O La Si O O O O Si La O O La O O La O O La Si O O O O Si La O O La O O La O O La Si O O O O Si La O O La O O La O O La Si O O O O Si La O O La O", "substrate_atoms": 126, "positions_from_the_learned_potential_A": [[-8.61, 5.62, 7.42], [-6.46, 10.49, 6.69], [-6.46, 9.14, 8.95], [-8.61, 7.61, 9.06], [-8.61, 12.16, 11.21], [-6.45, 10.63, 11.16], [-6.45, 9.13, 13.33], [-8.61, 7.61, 13.33], [-8.61, 6.09, 15.48], [-6.45, 10.65, 15.48], [-6.45, 9.13, 17.63], [-8.61, 7.61, 17.63], [-8.58, 6.11, 19.79], [-6.47, 10.62, 19.81], [-6.39, 9.25, 22.07], [-8.57, 7.7, 21.98], [-8.55, 5.54, 23.36], [-6.39, 10.58, 24.4], [-8.61, 11.7, 7.42], [-6.46, 16.57, 6.69], [-6.46, 15.23, 8.95], [-8.61, 13.7, 9.06], [-8.61, 18.25, 11.21], [-6.45, 16.72, 11.16], [-6.45, 15.21, 13.33], [-8.61, 13.69, 13.33], [-8.61, 12.17, 15.48], [-6.45, 16.73, 15.48], [-6.45, 15.21, 17.63], [-8.61, 13.69, 17.63], [-8.62, 12.12, 19.74], [-6.46, 16.78, 19.74], [-6.52, 15.01, 21.66], [-8.63, 13.53, 21.94], [-8.54, 12.13, 24.21], [-6.5, 16.56, 23.76], [-4.31, 5.62, 7.42], [-2.15, 10.49, 6.69], [-2.15, 9.14, 8.95], [-4.31, 7.61, 9.06], [-4.3, 12.16, 11.21], [-2.15, 10.63, 11.16], [-2.15, 9.13, 13.33], [-4.3, 7.61, 13.33], [-4.3, 6.09, 15.48], [-2.15, 10.65, 15.48], [-2.15, 9.13, 17.63], [-4.3, 7.61, 17.63], [-4.32, 6.15, 19.83], [-2.13, 10.65, 19.76], [-2.16, 9.16, 21.92], [-4.33, 7.65, 22.03], [-4.73, 6.15, 24.19], [-1.87, 10.8, 23.97], [-4.31, 11.7, 7.42], [-6.46, 4.4, 6.69], [-6.46, 3.06, 8.95], [-4.31, 13.7, 9.06], [-8.61, 6.07, 11.21], [-6.45, 4.55, 11.16], [-2.15, 15.21, 13.33], [-4.3, 13.69, 13.33], [-4.3, 12.17, 15.48], [-6.45, 4.56, 15.48], [-2.15, 15.21, 17.63], [-4.3, 13.69, 17.63], [-4.3, 12.1, 19.69], [-6.44, 4.57, 19.8], [-2.1, 15.14, 21.9], [-4.3, 13.65, 21.8], [-4.24, 11.8, 23.56], [-6.54, 4.21, 24.16], [-8.61, 17.79, 7.42], [-10.76, 10.49, 6.69], [-10.76, 9.14, 8.95], [-0.0, 1.53, 9.06], [0.0, 6.07, 11.21], [-10.76, 10.63, 11.16], [-10.76, 9.13, 13.33], [0.0, 1.52, 13.33], [0.0, 0.0, 15.48], [-10.76, 10.65, 15.48], [-10.76, 9.13, 17.63], [-0.0, 1.52, 17.63], [-0.02, 0.04, 19.78], [-10.78, 10.62, 19.79], [-10.79, 9.19, 22.01], [-0.08, 1.64, 21.92], [-8.66, 17.88, 23.47], [-10.82, 10.61, 24.22], [-0.01, 5.62, 7.42], [2.15, 10.49, 6.69], [2.15, 9.14, 8.95], [-0.0, 7.61, 9.06], [0.0, 12.16, 11.21], [2.15, 10.63, 11.16], [2.15, 9.13, 13.33], [0.0, 7.61, 13.33], [0.0, 6.09, 15.48], [2.15, 10.65, 15.48], [2.15, 9.13, 17.63], [-0.0, 7.61, 17.63], [-0.0, 6.08, 19.74], [2.18, 10.63, 19.81], [2.23, 9.09, 21.95], [0.01, 7.67, 21.85], [-0.13, 5.75, 23.53], [2.3, 10.33, 24.26], [-0.01, 11.7, 7.42], [-2.15, 4.4, 6.69], [-2.15, 3.06, 8.95], [-0.0, 13.7, 9.06], [-4.3, 6.07, 11.21], [-2.15, 4.55, 11.16], [-2.15, 3.04, 13.33], [0.0, 13.69, 13.33], [0.0, 12.17, 15.48], [-2.15, 4.56, 15.48], [-2.15, 3.04, 17.63], [0.0, 13.69, 17.63], [0.04, 12.17, 19.78], [-2.17, 4.61, 19.78], [-2.26, 3.2, 22.0], [0.08, 13.66, 21.96], [0.56, 12.23, 24.13], [-2.4, 4.69, 24.17], [-9.33, 10.76, 44.51], [-7.2, 10.38, 43.49], [-4.55, 15.69, 43.68], [-4.94, 11.16, 43.64], [-5.05, 13.4, 43.64], [-10.36, 10.42, 43.34], [-7.28, 12.64, 43.28], [-6.28, 8.33, 42.88], [-9.39, 9.61, 42.27], [-8.09, 5.53, 42.34], [-5.08, 7.51, 42.15], [-6.16, 16.79, 41.99], [-10.77, 7.0, 41.89], [-6.57, 14.41, 41.71], [-8.25, 7.7, 41.45], [-5.76, 6.8, 40.87], [-7.21, 9.92, 40.81], [-9.71, 10.81, 40.1], [-5.06, 11.31, 39.97], [-4.93, 16.14, 39.95], [-11.99, 7.69, 39.91], [-6.41, 10.5, 39.55], [-9.65, 8.55, 39.49], [-7.96, 6.7, 39.21], [-7.54, 11.29, 38.66], [-5.83, 9.46, 38.41], [-9.05, 7.55, 38.35], [-3.52, 10.35, 38.02], [-6.25, 14.08, 38.01], [-10.4, 6.7, 37.92], [-5.77, 7.19, 37.8], [-8.3, 8.19, 37.09], [-9.73, 11.23, 37.05], [-7.2, 10.23, 36.34], [-4.66, 15.83, 36.21], [-4.82, 11.03, 36.12], [-4.96, 13.39, 36.12], [-10.49, 10.59, 35.78], [-7.26, 12.5, 35.73], [-6.1, 8.25, 35.48], [-9.38, 9.77, 34.89], [-8.22, 5.52, 34.64], [-5.0, 7.44, 34.58], [-6.22, 16.81, 34.25], [-10.66, 6.99, 34.24], [-6.53, 14.37, 34.15], [-8.29, 7.8, 34.03], [-5.76, 6.79, 33.32], [-7.19, 9.84, 33.28], [-9.72, 10.84, 32.57], [-5.09, 11.32, 32.45], [-4.93, 16.12, 32.36], [-11.96, 7.68, 32.35], [-6.43, 10.48, 32.02], [-9.66, 8.57, 31.96], [-7.95, 6.73, 31.71], [-7.5, 11.36, 31.16], [-5.84, 9.44, 30.89], [-9.07, 7.53, 30.81], [-3.51, 10.33, 30.48], [-6.28, 14.08, 30.44], [-10.42, 6.72, 30.39], [-5.77, 7.2, 30.25], [-8.24, 8.13, 29.58], [-9.67, 11.08, 29.68], [-7.23, 10.27, 28.9], [-4.58, 15.84, 28.71], [-4.84, 11.03, 28.59], [-5.05, 13.41, 28.45], [-10.4, 10.54, 28.34], [-7.46, 12.5, 28.11], [-6.22, 8.33, 27.82], [-9.24, 9.75, 27.49], [-8.13, 5.65, 27.35], [-5.02, 7.55, 27.03], [-6.03, 16.82, 26.88], [-10.51, 6.94, 26.76], [-6.61, 14.51, 26.83], [-8.42, 7.79, 26.6], [-5.64, 7.02, 25.65], [-6.47, 4.67, 44.51], [-4.33, 4.29, 43.49], [-1.68, 9.6, 43.68], [-2.07, 5.08, 43.64], [-2.18, 7.32, 43.64], [-7.49, 4.34, 43.34], [-4.41, 6.55, 43.28], [-3.41, 2.24, 42.88], [-6.52, 3.52, 42.27], [-0.92, 11.61, 42.34], [-2.22, 1.42, 42.15], [-3.3, 10.71, 41.99], [-3.6, 13.09, 41.89], [-3.7, 8.33, 41.71], [-1.07, 13.79, 41.45], [1.41, 12.89, 40.87], [-4.34, 3.83, 40.81], [-6.84, 4.72, 40.1], [-2.19, 5.23, 39.97], [-2.06, 10.06, 39.95], [-4.82, 13.78, 39.91], [-3.54, 4.42, 39.55], [-2.48, 14.64, 39.49], [-0.78, 12.78, 39.21], [-4.67, 5.21, 38.66], [-2.96, 3.37, 38.41], [-1.88, 13.63, 38.35], [-0.65, 4.26, 38.02], [-3.38, 7.99, 38.01], [-3.22, 12.79, 37.92], [1.41, 13.27, 37.8], [-1.12, 14.27, 37.09], [-6.86, 5.14, 37.05], [-4.33, 4.14, 36.34], [-1.79, 9.74, 36.21], [-1.95, 4.95, 36.12], [-2.09, 7.3, 36.12], [-7.62, 4.5, 35.78], [-4.39, 6.42, 35.73], [-3.24, 2.16, 35.48], [-6.52, 3.69, 34.89], [-1.05, 11.61, 34.64], [-2.13, 1.35, 34.58], [-3.36, 10.72, 34.25], [-3.49, 13.08, 34.24], [-3.66, 8.28, 34.15], [-1.12, 13.88, 34.03], [1.42, 12.88, 33.32], [-4.32, 3.75, 33.28], [-6.85, 4.75, 32.57], [-2.22, 5.24, 32.45], [-2.06, 10.03, 32.36], [-4.79, 13.76, 32.35], [-3.56, 4.39, 32.02], [-2.48, 14.65, 31.96], [-0.78, 12.82, 31.71], [-4.63, 5.27, 31.17], [-2.97, 3.36, 30.89], [-1.9, 13.61, 30.82], [-0.63, 4.24, 30.45], [-3.38, 7.97, 30.43], [-3.26, 12.8, 30.4], [1.37, 13.28, 30.21], [-1.1, 14.21, 29.57], [-6.82, 5.08, 29.69], [-4.35, 4.21, 28.92], [-1.76, 9.72, 28.73], [-1.86, 4.92, 28.53], [-2.09, 7.31, 28.41], [-7.52, 4.53, 28.36], [-4.52, 6.42, 28.13], [-3.36, 2.31, 27.91], [-6.37, 3.71, 27.57], [-1.06, 11.7, 27.38], [-2.33, 1.47, 26.95], [-3.27, 10.72, 26.86], [-3.47, 13.02, 26.78], [-3.66, 8.42, 26.85], [-1.35, 13.86, 26.7], [0.99, 13.26, 25.71], [0.71, 10.76, 44.51], [2.84, 10.38, 43.49], [1.18, 3.52, 43.68], [-7.8, 17.25, 43.64], [-12.22, 7.32, 43.64], [-0.32, 10.42, 43.34], [2.76, 12.64, 43.28], [-9.15, 14.41, 42.88], [0.65, 9.61, 42.27], [1.95, 5.53, 42.34], [-7.95, 13.59, 42.15], [-0.43, 4.62, 41.99], [-0.73, 7.0, 41.89], [-0.84, 2.24, 41.71], [1.8, 7.7, 41.45], [-8.63, 12.89, 40.87], [2.83, 9.92, 40.81], [0.33, 10.81, 40.1], [-7.93, 17.4, 39.97], [0.81, 3.97, 39.95], [-1.95, 7.69, 39.91], [3.63, 10.5, 39.55], [0.39, 8.55, 39.49], [2.08, 6.7, 39.21], [2.5, 11.29, 38.66], [-8.7, 15.54, 38.41], [0.99, 7.55, 38.35], [-6.39, 16.43, 38.02], [-0.51, 1.91, 38.01], [-0.36, 6.7, 37.92], [-8.63, 13.27, 37.8], [1.75, 8.19, 37.09], [0.31, 11.23, 37.05], [2.84, 10.23, 36.34], [1.08, 3.66, 36.21], [-7.69, 17.12, 36.12], [-12.13, 7.3, 36.12], [-0.45, 10.59, 35.78], [2.78, 12.5, 35.73], [-8.97, 14.33, 35.48], [0.66, 9.77, 34.89], [1.82, 5.52, 34.64], [-7.87, 13.52, 34.58], [-0.49, 4.63, 34.25], [-0.62, 6.99, 34.24], [-0.79, 2.2, 34.15], [1.75, 7.8, 34.03], [-8.62, 12.88, 33.32], [2.85, 9.84, 33.28], [0.32, 10.84, 32.57], [-7.96, 17.41, 32.45], [0.81, 3.95, 32.36], [-1.92, 7.68, 32.35], [3.61, 10.48, 32.02], [0.38, 8.57, 31.96], [2.09, 6.73, 31.71], [2.53, 11.36, 31.16], [-8.72, 15.54, 30.88], [0.97, 7.53, 30.82], [-6.4, 16.44, 30.49], [-0.54, 1.87, 30.38], [-0.38, 6.71, 30.4], [-8.67, 13.28, 30.25], [1.78, 8.13, 29.58], [0.35, 11.13, 29.65], [2.76, 10.29, 28.9], [1.15, 3.58, 28.67], [-7.66, 17.13, 28.53], [-12.25, 7.31, 28.35], [-0.4, 10.57, 28.33], [2.51, 12.46, 27.98], [-9.09, 14.48, 27.93], [0.72, 9.71, 27.52], [1.86, 5.62, 27.41], [-7.97, 13.67, 27.06], [-0.33, 4.58, 26.77], [-0.49, 6.87, 26.69], [-0.94, 2.26, 26.65], [1.63, 7.74, 26.66], [-8.81, 13.21, 25.76]], "relaxed_positions_A": [[-8.61, 5.62, 7.42], [-6.46, 10.49, 6.69], [-6.46, 9.14, 8.95], [-8.61, 7.61, 9.06], [-8.61, 12.16, 11.21], [-6.45, 10.63, 11.16], [-6.45, 9.13, 13.33], [-8.61, 7.61, 13.33], [-8.61, 6.09, 15.48], [-6.45, 10.65, 15.48], [-6.45, 9.13, 17.63], [-8.61, 7.61, 17.63], [-8.58, 6.12, 19.8], [-6.46, 10.62, 19.8], [-6.38, 9.29, 22.1], [-8.56, 7.74, 21.97], [-8.51, 5.55, 23.32], [-6.37, 10.62, 24.41], [-8.61, 11.7, 7.42], [-6.46, 16.57, 6.69], [-6.46, 15.23, 8.95], [-8.61, 13.7, 9.06], [-8.61, 18.25, 11.21], [-6.45, 16.72, 11.16], [-6.45, 15.21, 13.33], [-8.61, 13.69, 13.33], [-8.61, 12.17, 15.48], [-6.45, 16.73, 15.48], [-6.45, 15.21, 17.63], [-8.61, 13.69, 17.63], [-8.62, 12.13, 19.75], [-6.46, 16.78, 19.73], [-6.52, 15.03, 21.68], [-8.62, 13.54, 21.95], [-8.55, 12.13, 24.24], [-6.47, 16.62, 23.75], [-4.31, 5.62, 7.42], [-2.15, 10.49, 6.69], [-2.15, 9.14, 8.95], [-4.31, 7.61, 9.06], [-4.3, 12.16, 11.21], [-2.15, 10.63, 11.16], [-2.15, 9.13, 13.33], [-4.3, 7.61, 13.33], [-4.3, 6.09, 15.48], [-2.15, 10.65, 15.48], [-2.15, 9.13, 17.63], [-4.3, 7.61, 17.63], [-4.31, 6.17, 19.85], [-2.13, 10.64, 19.75], [-2.17, 9.18, 21.96], [-4.33, 7.66, 22.04], [-4.76, 6.17, 24.21], [-1.87, 10.83, 23.97], [-4.31, 11.7, 7.42], [-6.46, 4.4, 6.69], [-6.46, 3.06, 8.95], [-4.31, 13.7, 9.06], [-8.61, 6.07, 11.21], [-6.45, 4.55, 11.16], [-2.15, 15.21, 13.33], [-4.3, 13.69, 13.33], [-4.3, 12.17, 15.48], [-6.45, 4.56, 15.48], [-2.15, 15.21, 17.63], [-4.3, 13.69, 17.63], [-4.3, 12.1, 19.71], [-6.43, 4.58, 19.79], [-2.08, 15.16, 21.9], [-4.29, 13.68, 21.79], [-4.22, 11.88, 23.63], [-6.54, 4.2, 24.16], [-8.61, 17.79, 7.42], [-10.76, 10.49, 6.69], [-10.76, 9.14, 8.95], [-0.0, 1.53, 9.06], [0.0, 6.07, 11.21], [-10.76, 10.63, 11.16], [-10.76, 9.13, 13.33], [0.0, 1.52, 13.33], [0.0, 0.0, 15.48], [-10.76, 10.65, 15.48], [-10.76, 9.13, 17.63], [0.0, 1.52, 17.63], [-0.02, 0.05, 19.79], [-10.78, 10.63, 19.78], [-10.8, 9.21, 22.02], [-0.09, 1.67, 21.91], [-8.65, 17.91, 23.46], [-10.84, 10.62, 24.21], [-0.01, 5.62, 7.42], [2.15, 10.49, 6.69], [2.15, 9.14, 8.95], [-0.0, 7.61, 9.06], [0.0, 12.16, 11.21], [2.15, 10.63, 11.16], [2.15, 9.13, 13.33], [0.0, 7.61, 13.33], [0.0, 6.09, 15.48], [2.15, 10.65, 15.48], [2.15, 9.13, 17.63], [0.0, 7.61, 17.63], [-0.0, 6.09, 19.77], [2.18, 10.63, 19.8], [2.26, 9.11, 21.96], [0.01, 7.69, 21.87], [-0.16, 5.79, 23.58], [2.34, 10.35, 24.27], [-0.01, 11.7, 7.42], [-2.15, 4.4, 6.69], [-2.15, 3.06, 8.95], [-0.0, 13.7, 9.06], [-4.3, 6.07, 11.21], [-2.15, 4.55, 11.16], [-2.15, 3.04, 13.33], [0.0, 13.69, 13.33], [0.0, 12.17, 15.48], [-2.15, 4.56, 15.48], [-2.15, 3.04, 17.63], [0.0, 13.69, 17.63], [0.04, 12.17, 19.8], [-2.17, 4.62, 19.77], [-2.28, 3.24, 22.02], [0.09, 13.67, 21.95], [0.57, 12.22, 24.15], [-2.43, 4.71, 24.19], [-9.34, 10.73, 44.54], [-7.2, 10.35, 43.52], [-4.56, 15.66, 43.71], [-4.94, 11.14, 43.67], [-5.05, 13.38, 43.67], [-10.36, 10.4, 43.37], [-7.28, 12.61, 43.31], [-6.28, 8.3, 42.91], [-9.39, 9.58, 42.3], [-8.09, 5.5, 42.37], [-5.09, 7.48, 42.18], [-6.17, 16.77, 42.02], [-10.77, 6.98, 41.92], [-6.57, 14.39, 41.74], [-8.25, 7.68, 41.48], [-5.77, 6.77, 40.9], [-7.21, 9.89, 40.84], [-9.72, 10.78, 40.13], [-5.06, 11.29, 40.0], [-4.93, 16.12, 39.98], [-11.99, 7.66, 39.94], [-6.41, 10.48, 39.58], [-9.65, 8.53, 39.52], [-7.96, 6.67, 39.24], [-7.54, 11.27, 38.69], [-5.83, 9.43, 38.44], [-9.06, 7.52, 38.38], [-3.52, 10.32, 38.05], [-6.25, 14.05, 38.04], [-10.4, 6.67, 37.95], [-5.77, 7.16, 37.83], [-8.3, 8.16, 37.12], [-9.73, 11.2, 37.08], [-7.2, 10.2, 36.37], [-4.66, 15.8, 36.24], [-4.82, 11.01, 36.15], [-4.96, 13.36, 36.15], [-10.49, 10.56, 35.81], [-7.26, 12.47, 35.76], [-6.11, 8.22, 35.51], [-9.39, 9.74, 34.92], [-8.22, 5.5, 34.67], [-5.0, 7.41, 34.61], [-6.23, 16.78, 34.28], [-10.67, 6.96, 34.27], [-6.53, 14.34, 34.18], [-8.29, 7.77, 34.06], [-5.76, 6.77, 33.35], [-7.19, 9.81, 33.31], [-9.72, 10.81, 32.6], [-5.09, 11.3, 32.48], [-4.93, 16.09, 32.39], [-11.97, 7.65, 32.38], [-6.43, 10.45, 32.05], [-9.66, 8.54, 31.99], [-7.95, 6.7, 31.74], [-7.5, 11.33, 31.18], [-5.84, 9.43, 30.91], [-9.07, 7.51, 30.84], [-3.52, 10.32, 30.52], [-6.28, 14.06, 30.46], [-10.42, 6.7, 30.4], [-5.77, 7.18, 30.28], [-8.24, 8.09, 29.59], [-9.67, 11.05, 29.72], [-7.23, 10.26, 28.95], [-4.59, 15.8, 28.75], [-4.84, 11.01, 28.59], [-5.06, 13.38, 28.47], [-10.4, 10.52, 28.38], [-7.47, 12.48, 28.12], [-6.21, 8.33, 27.84], [-9.24, 9.74, 27.52], [-8.14, 5.59, 27.35], [-5.02, 7.53, 27.04], [-6.05, 16.78, 26.93], [-10.53, 6.9, 26.82], [-6.62, 14.48, 26.81], [-8.43, 7.74, 26.71], [-5.67, 7.01, 25.66], [-6.47, 4.65, 44.54], [-4.33, 4.26, 43.52], [-1.69, 9.58, 43.71], [-2.07, 5.05, 43.67], [-2.18, 7.29, 43.67], [-7.49, 4.31, 43.37], [-4.41, 6.52, 43.31], [-3.41, 2.21, 42.91], [-6.52, 3.49, 42.3], [-0.92, 11.58, 42.37], [-2.22, 1.4, 42.18], [-3.3, 10.68, 42.02], [-3.6, 13.06, 41.92], [-3.71, 8.3, 41.74], [-1.08, 13.76, 41.48], [1.41, 12.86, 40.9], [-4.34, 3.81, 40.84], [-6.85, 4.7, 40.13], [-2.19, 5.2, 40.0], [-2.06, 10.03, 39.98], [-4.82, 13.75, 39.94], [-3.54, 4.39, 39.58], [-2.48, 14.61, 39.52], [-0.79, 12.76, 39.24], [-4.67, 5.18, 38.69], [-2.96, 3.34, 38.44], [-1.89, 13.6, 38.38], [-0.66, 4.23, 38.05], [-3.39, 7.97, 38.04], [-3.23, 12.76, 37.95], [1.4, 13.24, 37.83], [-1.13, 14.25, 37.12], [-6.86, 5.11, 37.08], [-4.33, 4.12, 36.37], [-1.79, 9.72, 36.24], [-1.95, 4.92, 36.15], [-2.09, 7.28, 36.15], [-7.62, 4.48, 35.81], [-4.4, 6.39, 35.76], [-3.24, 2.14, 35.51], [-6.52, 3.66, 34.92], [-1.05, 11.58, 34.67], [-2.13, 1.32, 34.61], [-3.36, 10.69, 34.28], [-3.49, 13.05, 34.27], [-3.66, 8.26, 34.18], [-1.12, 13.85, 34.06], [1.41, 12.85, 33.35], [-4.32, 3.72, 33.31], [-6.85, 4.73, 32.6], [-2.23, 5.21, 32.48], [-2.06, 10.01, 32.39], [-4.79, 13.74, 32.38], [-3.57, 4.37, 32.05], [-2.49, 14.62, 31.99], [-0.78, 12.79, 31.74], [-4.64, 5.24, 31.19], [-2.97, 3.35, 30.91], [-1.9, 13.59, 30.85], [-0.64, 4.23, 30.5], [-3.38, 7.95, 30.45], [-3.26, 12.78, 30.4], [1.36, 13.27, 30.25], [-1.09, 14.18, 29.6], [-6.8, 5.05, 29.71], [-4.36, 4.19, 28.95], [-1.77, 9.69, 28.76], [-1.86, 4.9, 28.53], [-2.1, 7.28, 28.43], [-7.52, 4.49, 28.38], [-4.52, 6.4, 28.13], [-3.37, 2.29, 27.92], [-6.37, 3.67, 27.58], [-1.06, 11.66, 27.4], [-2.33, 1.45, 26.97], [-3.26, 10.68, 26.9], [-3.47, 12.98, 26.77], [-3.66, 8.39, 26.82], [-1.34, 13.82, 26.75], [0.98, 13.25, 25.72], [0.7, 10.73, 44.54], [2.84, 10.35, 43.52], [1.18, 3.49, 43.71], [-7.81, 17.22, 43.67], [-12.23, 7.29, 43.67], [-0.32, 10.4, 43.37], [2.76, 12.61, 43.31], [-9.15, 14.38, 42.91], [0.65, 9.58, 42.3], [1.95, 5.5, 42.37], [-7.96, 13.57, 42.18], [-0.43, 4.6, 42.02], [-0.73, 6.98, 41.92], [-0.84, 2.21, 41.74], [1.79, 7.68, 41.48], [-8.64, 12.86, 40.9], [2.83, 9.89, 40.84], [0.32, 10.78, 40.13], [-7.93, 17.37, 40.0], [0.81, 3.95, 39.98], [-1.95, 7.66, 39.94], [3.63, 10.48, 39.58], [0.39, 8.53, 39.52], [2.08, 6.67, 39.24], [2.5, 11.27, 38.69], [-8.7, 15.51, 38.44], [0.98, 7.52, 38.38], [-6.39, 16.4, 38.05], [-0.52, 1.88, 38.04], [-0.36, 6.67, 37.95], [-8.64, 13.24, 37.83], [1.74, 8.16, 37.12], [0.31, 11.2, 37.08], [2.84, 10.2, 36.37], [1.08, 3.63, 36.24], [-7.69, 17.09, 36.15], [-12.13, 7.28, 36.15], [-0.45, 10.56, 35.81], [2.78, 12.47, 35.76], [-8.97, 14.31, 35.51], [0.65, 9.74, 34.92], [1.82, 5.5, 34.67], [-7.87, 13.49, 34.61], [-0.49, 4.61, 34.28], [-0.63, 6.96, 34.27], [-0.79, 2.17, 34.18], [1.75, 7.77, 34.06], [-8.63, 12.85, 33.35], [2.85, 9.81, 33.31], [0.32, 10.81, 32.6], [-7.96, 17.38, 32.48], [0.81, 3.92, 32.39], [-1.92, 7.65, 32.38], [3.61, 10.45, 32.05], [0.38, 8.54, 31.99], [2.09, 6.7, 31.74], [2.53, 11.33, 31.18], [-8.72, 15.52, 30.9], [0.97, 7.5, 30.85], [-6.4, 16.42, 30.53], [-0.55, 1.86, 30.41], [-0.38, 6.69, 30.4], [-8.67, 13.26, 30.29], [1.78, 8.1, 29.6], [0.36, 11.09, 29.69], [2.75, 10.26, 28.95], [1.15, 3.55, 28.71], [-7.68, 17.1, 28.55], [-12.27, 7.28, 28.4], [-0.4, 10.54, 28.37], [2.5, 12.44, 27.99], [-9.1, 14.46, 27.95], [0.72, 9.69, 27.54], [1.86, 5.58, 27.44], [-7.98, 13.65, 27.07], [-0.32, 4.54, 26.82], [-0.49, 6.83, 26.69], [-0.95, 2.23, 26.65], [1.62, 7.71, 26.72], [-8.83, 13.2, 25.77]], "largest_force_eV_per_A": 0.066}, "run_times": ["structure search with the learned potential PET-MAD and D3 (366 atoms): 1,274 s on 16 vCPUs (AMD EPYC).", "r²SCAN+rVV10 potentials and edges of a bulk crystal in our DFT code, 2 runs (2 to 32 atoms): 4 to 19 s each on 16 vCPUs (AMD EPYC, Intel Xeon).", "HSE06 band edges of a bulk crystal in our DFT code (2 atoms): 26 s on 16 vCPUs (Intel Xeon).", "HSE06 band edges of a bulk crystal in our DFT code (32 atoms): 12 s on 60 vCPUs (AMD EPYC).", "r²SCAN+rVV10 relaxation of a slab in our DFT code (366 atoms): 3,663 s on 60 vCPUs (Intel Xeon).", "r²SCAN+rVV10 single point of a slab in our DFT code (366 atoms): 431 s on 60 vCPUs (AMD EPYC).", "r²SCAN+rVV10 relaxation of a slab in our DFT code, 2 runs (126 to 240 atoms): 334 to 491 s each on 16 vCPUs (AMD EPYC, Intel Xeon).", "r²SCAN+rVV10 single point of a slab in our DFT code, 2 runs (126 to 240 atoms): 172 to 240 s each on 16 vCPUs (AMD EPYC)."]}